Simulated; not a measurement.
{"formula": "Sc4Co3Pt", "space_group": "R-3m", "property": "Bader charges", "method": {"name": "r²SCAN, with Bader's analysis of the density", "program": "our DFT code", "known_error": "In our tests on over 100 crystals, our DFT code's and VASP's mean charges of an element differed by 0.01 e in the median, and by about 0.3 e at most, in perchlorates, where our DFT code's match a calculation with all the electrons."}, "notes": ["Sites are numbered by element in the order of the structure's list, and are given only where an element's atoms differ by 0.05 e or more.", "A Bader charge is not an oxidation state: in a salt it's usually smaller, and in an alloy it also counts how the atoms share the space.", "Our own script averages the atoms' charges, and gives any maximum of the density on a bond between two like atoms of a non-metal or metalloid to those atoms.", "Electrons between the atoms, as in an electride, count as an atom's unless the density has a maximum there.", "The values leave out spin–orbit coupling.", "The remaining notes are on the crystal's structure and ground state.", "r²SCAN can give a metal moments that are too large, or that the real one lacks, and can choose the wrong order."], "caution": "The crystal's structure or ground state is in some doubt; see the notes after the results.", "values": {"mean_charges_e": {"Sc": 1.5, "Co": -1.27, "Pt": -2.19}, "charges_of_unlike_sites_e": {"Sc1": 1.53, "Sc2": 1.47, "Co1": -1.5, "Co2": -1.15}, "mean_basin_volumes_Å3": {"Sc": 10.6, "Co": 19.9, "Pt": 27.2}}, "structure": {"cell": {"a": 4.505, "c": 22.057}, "sites": [["Sc", "6c", 0, 0, 0.122], ["Sc", "6c", 0, 0, 0.3721], ["Co", "3a", 0, 0, 0], ["Co", "6c", 0, 0, 0.2497], ["Pt", "3b", 0, 0, 0.5]], "relaxed_in": "r²SCAN", "starting_structure": "a guess, made by putting other elements into another crystal's structure, and relaxing or resizing it with learned potentials"}, "ground_state": {"method": "r²SCAN", "program": "our DFT code", "energy_above_hull_meV_per_atom": 0, "magnetic_order": "ferromagnetic"}, "notes_on_the_results": {"notes": ["The remaining notes are on the crystal's structure and ground state.", "Learned potentials relaxed some other structures of this formula and put them higher, and DFT didn't calculate them, so one may still be lower."]}, "run_times": {"this_property": ["Our DFT code, r²SCAN single point with Bader charges (8 atoms, 864 k-points, spin-polarised): 25 s on 16 vCPUs (AMD EPYC)."]}}